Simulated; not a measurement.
{"material": "Fm-3m LaN(100) on F-43m AlSb(110)", "family": "junctions of semiconductors and insulators", "design": {"substrate": "AlSb", "film": "LaN", "fit": 1}, "method": "One abrupt interface between two stoichiometric slabs in vacuum, at 0 K, with the film strained to the substrate. Indices are on the axes of each space group's standard setting. Each crystal was relaxed beforehand in r²SCAN+rVV10 in VASP. The learned potential PET-MAD ranked its faces and endings, and with D3 chose the arrangement, and but for magnetic metals and some other magnets set the film's thinning and inner displacements and each slab's far face, which DFT holds as they are. r²SCAN+rVV10 in our DFT code (PAW, 480 eV, dipole correction) relaxed up to 6 Å on each side of the interface, and the same atoms of each slab alone, for up to three pairs of endings. The values are those of the pair with the highest work of separation less the cost of its two cuts, which is the potential's less what the bare slabs gain in DFT. Band edges are those of the unstrained bulk crystals in HSE06, plus any spin–orbit shift from r²SCAN in VASP, lined up by the atoms' potentials in each slab's middle, and followed to the interface along any field there.", "check_against_measurements": {"summary": "The valence offsets were compared with published measurements on 103 pairs, whatever face was measured, and the conduction offsets on 40, many of them derived from measured gaps. They were 0.91 and 0.93 eV off (root mean square). Half of the valence offsets were within 0.38 eV, but 19 missed by over 1 eV, and the worst by 3.9 eV. Sorted afterwards, those with a face that is said to be made neutral by a partly filled plane, or with a warning of a field, did no better than predicting no change, and those with a gap of over 6 eV were about 1.2 eV off. The work and the dipole are unchecked. About a fifth of the library was added after this comparison: most of its magnets, ordered alloys and semimetals, every crystal of over 24 atoms, and those with Pr, Nd or a noble gas.", "properties": {"valence offset": {"bar": "missed, with a mean error in a change of 0.92 eV, against a bar of 0.35 and 1.76 for predicting no change", "least_change_taken_as_resolved": "0.95 eV"}, "conduction offset": {"bar": "missed, with a mean error in a change of 0.70 eV, against a bar of 0.35 and 1.42 for predicting no change", "least_change_taken_as_resolved": "0.95 eV"}}}, "known_limit": "Our DFT code often warns that a k-mesh, which is shifted off Γ, lacks the crystal's symmetry. For 107 bulk crystals with that warning, the HSE06 gaps were within 0.1 eV of VASP's. Its effect on the slabs is untested.", "warnings": ["Nothing tests how far the two crystals would react in time, or whether this interface could be grown. Other faces, endings or oxygen contents can give very different values."], "substrate": {"formula": "AlSb", "space_group": "F-43m", "lattice_lengths_A": [6.165, 6.165, 6.165], "face": "(110)", "cells_in_the_ending": 1, "outer_planes_before_relaxing": "AlSb, AlSb at 2.2 Å", "on_the_relaxed_bare_face": "each element's outermost atom lies at a depth of 0.0 Å for Sb and 0.8 Å for Al", "hse06_gap_eV": 1.55, "r2scan_rvv10_gap_without_spin_orbit_coupling_eV": 1.45, "spin_orbit_coupling_included": true, "bare_ionisation_energy_eV": 5.07, "bare_electron_affinity_eV": 3.51}, "film": {"formula": "LaN", "space_group": "Fm-3m", "lattice_lengths_A": [5.29, 5.29, 5.29], "face": "(100)", "cells_in_the_ending": 1, "outer_planes_before_relaxing": "LaN, LaN at 2.6 Å", "on_the_relaxed_bare_face": "each element's outermost atom lies at a depth of 0.0 Å for La and 0.2 Å for N", "note": "The lattice lengths are the unstrained crystal's, and the bare levels the strained film's.", "hse06_gap_eV": 0.64, "r2scan_rvv10_gap_without_spin_orbit_coupling_eV": 0.13, "spin_orbit_coupling_included": true, "bare_ionisation_energy_eV": 3.22, "bare_electron_affinity_eV": 2.58}, "fit": "6 cells of LaN(100) on 3 of AlSb(110), with [011] along [1-1-2], in 80.6 Å² and 174 atoms; the film is strained by +0.9% and −4.8% in the plane and +1.5% along its normal", "values": {"valence_offset_eV": -0.32, "conduction_offset_eV": -1.23, "work_of_separation_J_per_m2": 1.02, "shortest_distance_across_A": 1.84, "interface_dipole_eV": -2.17, "alignment": "staggered (type II), with the lower conduction edge in LaN and the higher valence edge in AlSb"}, "standard_errors": {}, "definitions": {"valence_offset_eV": "The film's valence edge less the substrate's.", "conduction_offset_eV": "The film's conduction edge less the substrate's.", "work_of_separation_J_per_m2": "The energy to part the interface into two relaxed slabs, with the film still strained.", "shortest_distance_across_A": "The shortest distance between an atom of the substrate and one of the film.", "interface_dipole_eV": "How far joining raises the film's levels against the substrate's, from where a common vacuum level puts them."}, "search": ["the learned potential PET-MAD, with D3's dispersion, relaxed 32 placings, and has a work of separation of 1.06 J/m² for this one", "AlSb ends, before relaxing and in one cell of its face, in AlSb, AlSb at 2.2 Å", "LaN ends, before relaxing and in one cell of its face, in LaN, LaN at 2.6 Å"], "other_endings": [], "bonding": "shortest distance across 1.84 Å (N–Al, the film's atom first); contacts within 1.17 times their covalent radii and 0.7 Å of both atoms' shortest: N–Al 2.5 per nm² at 1.84–1.85 Å, La–Sb 11.2 per nm² at 3.31–3.85 Å", "structure": {"cell_A": [[4.359, 6.165, 0.0], [-8.719, 6.165, 0.0], [0.0, 0.0, 60.48]], "symbols": "Al Sb Al Sb Al Sb Al Sb Al Sb Al Sb Al Sb Al Sb Al Sb Al Sb Al Sb Al Sb Al Sb Al Sb Al Sb Al Sb Al Sb Al Sb Al Sb Al Sb Al Sb Al Sb Al Sb Al Sb Al Sb Al Sb Al Sb Al Sb Al Sb Al Sb Al Sb Al Sb Al Sb La N La N La N La N La N La N La N La N La N La N La N La N La N La N La N La N La N La N La N La N La N La N La N La N La N La N La N La N La N La N La N La N La N La N La N La N La N La N La N La N La N La N La N La N La N La N La N La N La N La N La N La N La N La N", "substrate_atoms": 66, "positions_from_the_learned_potential_A": [[-4.37, 6.65, 8.12], [-2.18, 7.9, 7.31], [-2.18, 9.22, 9.64], [-4.36, 10.77, 9.78], [-4.36, 6.19, 11.94], [-2.18, 7.74, 11.9], [-2.18, 9.25, 14.1], [-4.36, 10.79, 14.1], [-4.36, 6.17, 16.28], [-2.18, 7.71, 16.28], [-2.18, 9.25, 18.46], [-4.36, 10.79, 18.46], [-4.36, 6.17, 20.64], [-2.18, 7.71, 20.64], [-2.18, 9.25, 22.82], [-4.36, 10.79, 22.82], [-4.39, 6.14, 25.04], [-2.18, 7.64, 24.95], [-2.15, 9.11, 27.15], [-4.34, 10.64, 27.07], [-4.5, 5.88, 29.62], [-2.29, 7.73, 29.4], [-0.01, 0.49, 8.12], [-6.54, 7.9, 7.31], [-6.54, 9.22, 9.64], [0.0, 4.61, 9.78], [-0.0, 0.02, 11.94], [-6.54, 7.74, 11.9], [-6.54, 9.25, 14.1], [0.0, 4.62, 14.1], [0.0, 0.0, 16.28], [-6.54, 7.71, 16.28], [-6.54, 9.25, 18.46], [0.0, 4.62, 18.46], [-8.72, 6.17, 20.64], [-6.54, 7.71, 20.64], [2.18, 3.08, 22.82], [0.0, 4.62, 22.82], [-4.37, 12.32, 24.97], [-6.56, 7.69, 24.95], [2.12, 3.08, 27.08], [0.04, 4.73, 27.36], [-0.03, 0.38, 28.64], [-6.53, 7.74, 29.25], [-0.01, 6.65, 8.12], [-2.18, 1.73, 7.31], [-2.18, 3.06, 9.64], [-4.36, 4.61, 9.78], [-0.0, 6.19, 11.94], [-2.18, 1.57, 11.9], [-2.18, 3.08, 14.1], [-4.36, 4.62, 14.1], [0.0, 6.17, 16.28], [-2.18, 1.54, 16.28], [-2.18, 3.08, 18.46], [-4.36, 4.62, 18.46], [0.0, 6.17, 20.64], [-2.18, 1.54, 20.64], [-2.18, 3.08, 22.82], [-4.36, 4.62, 22.82], [0.03, 6.14, 25.06], [-2.16, 1.55, 24.97], [-2.14, 3.23, 27.03], [-4.41, 4.59, 27.25], [0.13, 6.32, 29.7], [-2.15, 1.78, 29.19], [-2.14, 5.74, 53.17], [0.4, 6.25, 53.06], [0.4, 6.25, 50.59], [-2.14, 5.74, 50.68], [-2.14, 5.74, 47.98], [0.4, 6.25, 47.98], [0.4, 6.25, 45.29], [-2.14, 5.74, 45.29], [-2.14, 5.74, 42.61], [0.4, 6.25, 42.61], [0.4, 6.25, 39.92], [-2.14, 5.74, 39.92], [-2.14, 5.74, 37.24], [0.4, 6.25, 37.24], [0.38, 6.21, 34.67], [-2.15, 5.76, 34.61], [-2.13, 5.71, 32.06], [0.3, 5.99, 31.52], [0.77, 3.68, 53.17], [-5.41, 10.36, 53.06], [-5.41, 10.36, 50.59], [0.76, 3.69, 50.68], [0.76, 3.68, 47.98], [-5.41, 10.36, 47.98], [-5.41, 10.36, 45.29], [0.76, 3.68, 45.29], [0.76, 3.68, 42.61], [-5.41, 10.36, 42.61], [-5.41, 10.36, 39.92], [0.76, 3.68, 39.92], [0.76, 3.68, 37.24], [-5.41, 10.36, 37.24], [-5.42, 10.35, 34.64], [0.79, 3.73, 34.5], [0.66, 3.46, 31.87], [-5.31, 10.37, 32.17], [-5.05, 7.79, 53.17], [-2.5, 8.3, 53.06], [-2.5, 8.31, 50.59], [-5.05, 7.8, 50.68], [-5.05, 7.79, 47.98], [-2.5, 8.31, 47.98], [-2.5, 8.31, 45.29], [-5.05, 7.79, 45.29], [-5.05, 7.79, 42.61], [-2.5, 8.31, 42.61], [-2.5, 8.31, 39.92], [-5.05, 7.79, 39.92], [-5.05, 7.79, 37.24], [-2.5, 8.31, 37.24], [-2.45, 8.36, 34.63], [-5.04, 7.75, 34.55], [-4.89, 8.0, 32.05], [-2.48, 8.51, 32.29], [0.04, 8.82, 53.17], [-1.78, 3.17, 53.06], [-1.78, 3.17, 50.59], [0.04, 8.83, 50.68], [0.04, 8.82, 47.98], [-1.78, 3.17, 47.98], [-1.78, 3.17, 45.29], [0.04, 8.82, 45.29], [0.04, 8.82, 42.61], [-1.78, 3.17, 42.61], [-1.78, 3.17, 39.92], [0.04, 8.82, 39.92], [0.04, 8.82, 37.24], [-1.78, 3.17, 37.24], [-1.78, 3.13, 34.63], [0.07, 8.83, 34.45], [0.09, 8.93, 31.86], [-1.83, 3.35, 32.27], [2.95, 6.77, 53.17], [-7.59, 7.28, 53.06], [-7.59, 7.28, 50.59], [2.94, 6.77, 50.68], [2.94, 6.77, 47.98], [-7.59, 7.28, 47.98], [-7.59, 7.28, 45.29], [2.94, 6.77, 45.29], [2.94, 6.77, 42.61], [-7.59, 7.28, 42.61], [-7.59, 7.28, 39.92], [2.94, 6.77, 39.92], [2.94, 6.77, 37.24], [-7.59, 7.28, 37.24], [-7.58, 7.26, 34.63], [2.84, 6.71, 34.63], [2.88, 6.63, 32.07], [-7.87, 7.15, 32.27], [-2.87, 10.88, 53.17], [-4.68, 5.22, 53.06], [-4.68, 5.22, 50.59], [-2.87, 10.88, 50.68], [-2.87, 10.88, 47.98], [-4.68, 5.22, 47.98], [-4.68, 5.22, 45.29], [-2.87, 10.88, 45.29], [-2.87, 10.88, 42.61], [-4.68, 5.22, 42.61], [-4.68, 5.22, 39.92], [-2.87, 10.88, 39.92], [-2.87, 10.88, 37.24], [-4.68, 5.22, 37.24], [-4.67, 5.24, 34.71], [-2.79, 10.93, 34.63], [-2.89, 10.95, 31.85], [-4.6, 5.23, 31.36]], "relaxed_positions_A": [[-4.37, 6.65, 8.12], [-2.18, 7.9, 7.31], [-2.18, 9.22, 9.64], [-4.36, 10.77, 9.78], [-4.36, 6.19, 11.94], [-2.18, 7.74, 11.9], [-2.18, 9.25, 14.1], [-4.36, 10.79, 14.1], [-4.36, 6.17, 16.28], [-2.18, 7.71, 16.28], [-2.18, 9.25, 18.46], [-4.36, 10.79, 18.46], [-4.36, 6.17, 20.64], [-2.18, 7.71, 20.64], [-2.18, 9.25, 22.82], [-4.36, 10.79, 22.82], [-4.37, 6.1, 25.06], [-2.18, 7.62, 24.93], [-2.14, 9.06, 27.14], [-4.34, 10.59, 27.05], [-4.42, 5.86, 29.62], [-2.28, 7.65, 29.33], [-0.01, 0.49, 8.12], [-6.54, 7.9, 7.31], [-6.54, 9.22, 9.64], [0.0, 4.61, 9.78], [-0.0, 0.02, 11.94], [-6.54, 7.74, 11.9], [-6.54, 9.25, 14.1], [0.0, 4.62, 14.1], [0.0, 0.0, 16.28], [-6.54, 7.71, 16.28], [-6.54, 9.25, 18.46], [0.0, 4.62, 18.46], [-8.72, 6.17, 20.64], [-6.54, 7.71, 20.64], [2.18, 3.08, 22.82], [0.0, 4.62, 22.82], [-4.36, 12.31, 24.97], [-6.54, 7.66, 24.94], [2.12, 3.02, 27.08], [0.06, 4.69, 27.35], [-0.03, 0.28, 28.68], [-6.49, 7.62, 29.22], [-0.01, 6.65, 8.12], [-2.18, 1.73, 7.31], [-2.18, 3.06, 9.64], [-4.36, 4.61, 9.78], [-0.0, 6.19, 11.94], [-2.18, 1.57, 11.9], [-2.18, 3.08, 14.1], [-4.36, 4.62, 14.1], [0.0, 6.17, 16.28], [-2.18, 1.54, 16.28], [-2.18, 3.08, 18.46], [-4.36, 4.62, 18.46], [0.0, 6.17, 20.64], [-2.18, 1.54, 20.64], [-2.18, 3.08, 22.82], [-4.36, 4.62, 22.82], [0.03, 6.13, 25.06], [-2.16, 1.54, 24.97], [-2.12, 3.19, 27.05], [-4.4, 4.54, 27.26], [0.07, 6.32, 29.65], [-2.12, 1.72, 29.23], [-2.14, 5.86, 53.4], [0.4, 6.37, 53.3], [0.4, 6.37, 50.83], [-2.15, 5.86, 50.92], [-2.15, 5.86, 48.22], [0.4, 6.37, 48.22], [0.4, 6.37, 45.53], [-2.15, 5.86, 45.53], [-2.15, 5.86, 42.85], [0.4, 6.37, 42.85], [0.4, 6.37, 40.16], [-2.15, 5.86, 40.16], [-2.15, 5.86, 37.48], [0.4, 6.37, 37.48], [0.36, 6.27, 34.88], [-2.15, 5.85, 34.74], [-2.14, 5.85, 32.16], [0.2, 5.84, 31.42], [0.76, 3.8, 53.4], [-5.41, 10.48, 53.3], [-5.41, 10.48, 50.83], [0.76, 3.81, 50.92], [0.76, 3.8, 48.22], [-5.41, 10.48, 48.22], [-5.41, 10.48, 45.53], [0.76, 3.8, 45.53], [0.76, 3.8, 42.85], [-5.41, 10.48, 42.85], [-5.41, 10.48, 40.16], [0.76, 3.8, 40.16], [0.76, 3.8, 37.48], [-5.41, 10.48, 37.48], [-5.41, 10.44, 34.82], [0.84, 3.87, 35.04], [0.28, 3.29, 31.42], [-5.16, 10.56, 32.28], [-5.05, 7.91, 53.4], [-2.51, 8.43, 53.3], [-2.51, 8.43, 50.83], [-5.05, 7.92, 50.92], [-5.05, 7.91, 48.22], [-2.51, 8.43, 48.22], [-2.51, 8.43, 45.53], [-5.05, 7.91, 45.53], [-5.05, 7.91, 42.85], [-2.51, 8.43, 42.85], [-2.51, 8.43, 40.16], [-5.05, 7.91, 40.16], [-5.05, 7.91, 37.48], [-2.51, 8.43, 37.48], [-2.4, 8.52, 34.75], [-5.05, 7.84, 34.45], [-4.75, 8.29, 32.02], [-2.48, 8.89, 32.47], [0.04, 8.94, 53.4], [-1.78, 3.29, 53.3], [-1.78, 3.29, 50.83], [0.03, 8.95, 50.92], [0.03, 8.94, 48.22], [-1.78, 3.29, 48.22], [-1.78, 3.29, 45.53], [0.03, 8.94, 45.53], [0.03, 8.94, 42.85], [-1.78, 3.29, 42.85], [-1.78, 3.29, 40.16], [0.03, 8.94, 40.16], [0.03, 8.94, 37.48], [-1.78, 3.29, 37.48], [-1.76, 3.19, 34.69], [0.09, 8.94, 34.53], [0.05, 9.05, 31.9], [-1.91, 3.52, 32.34], [2.94, 6.89, 53.4], [-7.59, 7.4, 53.3], [-7.59, 7.4, 50.83], [2.94, 6.89, 50.92], [2.94, 6.89, 48.22], [-7.59, 7.4, 48.22], [-7.59, 7.4, 45.53], [2.94, 6.89, 45.53], [2.94, 6.89, 42.85], [-7.59, 7.4, 42.85], [-7.59, 7.4, 40.16], [2.94, 6.89, 40.16], [2.94, 6.89, 37.48], [-7.59, 7.4, 37.48], [-7.61, 7.44, 34.72], [2.76, 6.73, 34.79], [2.66, 6.53, 32.21], [-8.15, 7.34, 32.41], [-2.87, 11.0, 53.4], [-4.69, 5.34, 53.3], [-4.69, 5.34, 50.83], [-2.87, 11.0, 50.92], [-2.87, 11.0, 48.22], [-4.69, 5.35, 48.22], [-4.69, 5.35, 45.53], [-2.87, 11.0, 45.53], [-2.87, 11.0, 42.85], [-4.69, 5.35, 42.85], [-4.69, 5.35, 40.16], [-2.87, 11.0, 40.16], [-2.87, 11.0, 37.48], [-4.69, 5.35, 37.48], [-4.65, 5.39, 34.85], [-2.73, 11.15, 34.89], [-2.82, 11.24, 32.03], [-4.53, 5.25, 31.36]], "largest_force_eV_per_A": 0.036}, "run_times": ["structure search with the learned potential PET-MAD and D3 (174 atoms): 242 s on 16 vCPUs (AMD EPYC).", "r²SCAN+rVV10 potentials and edges of a bulk crystal in our DFT code, 2 runs (2 atoms): 3 to 8 s each on 16 vCPUs (AMD EPYC).", "HSE06 band edges of a bulk crystal in our DFT code, 2 runs (2 atoms): 4 to 15 s each on 16 vCPUs (AMD EPYC).", "r²SCAN+rVV10 relaxation of a slab in our DFT code, 3 runs (66 to 174 atoms): 39 to 1,296 s each on 16 vCPUs (AMD EPYC, Intel Xeon).", "r²SCAN+rVV10 single point of a slab in our DFT code, 3 runs (66 to 174 atoms): 32 to 395 s each on 16 vCPUs (AMD EPYC, Intel Xeon)."]}